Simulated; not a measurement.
{"title": "Diffusion of O through Ag, as an interstitial", "series": ["Light impurities in Ag, between the sites", "O in elemental metals, between the sites"], "method": "Plane-wave PAW DFT in VASP 6.6.1, in a neutral periodic cell of the ideal crystal, of fixed size, with no spin–orbit coupling. The supercells have no spin, though PBEsol tested the guest's main structures for a moment. The learned potentials PET-MAD-S 1.6 and PET-OMat-S 1.0 proposed structures and shaped the optimiser's steps, and give none of the values. r²SCAN relaxed them with quicker settings: a coarse 2×2×2 k-mesh, a smearing of 0.2 eV, a cutoff of 400 eV, and softer PAW datasets, some with fewer semicore shells. Those also gave the guest's force constants, by central differences with the host held still. Its final energies are single points at 500 eV, with the recommended or harder datasets, on a 5×5×5 mesh in the coarse mesh's density (Harris's energy), extrapolated from a smearing of 0.1 eV to none. For those each structure was given any symmetry that it had within 0.1 Å, and stretched to those datasets' lattice, which was relaxed at 800 eV. r²SCAN+rVV10, PBEsol and RPBE gave single points at those structures on the coarse mesh, stretched to each one's own lattice (for r²SCAN+rVV10 only to first order, by the pressure), and take r²SCAN's correction for the mesh and its force constants. Each relaxed its own gases and elements.", "search": "Between them the potentials found 6 forms and tried 38 paths. r²SCAN's runs on those that could matter numbered 3 for single points, 1 for relaxations and 1 for searches for saddles. Each new saddle that converged was followed down to its ends. Twenty random cases were searched again, harder and from another seed but with the same potentials. They gave no path that was over 0.02 eV (1%) lower. The guest may push out a host atom that stays near, but the crystal has no other defect. In a real film, grain boundaries are often much faster than the lattice.", "definitions": "A migration barrier is the highest saddle of the lowest path found on which the guest can travel without end in those directions, over its lowest form. Directions are on the conventional cell's three axes. The diffusivity is a lone interstitial's, from harmonic transition-state theory for each hop found, summed over the crystal's network of them. It counts only the guest's own vibrations, and leaves out the host's, tunnelling, recrossing, expansion, melting and changes of phase. The theory fails where a barrier is under a few kT, and an error of 0.1 eV is 0.75 decades at 400 °C. The activation energy and D₀ are those of the tangent to ln D against 1/kT. The permeability is the interstitials' steady flux times a film's thickness, with 1 bar of each named gas on one side and no guest on the other. It assumes a dilute solution, surfaces in equilibrium with the gases, and that no compound of the guest forms, so under a reactive gas it's only a coefficient, to be scaled down to the guest's real activity. A relaxation volume is the defect's swelling of the crystal at a fixed shape: the rise in the cell's pressure times its volume, over the bulk modulus for an even scaling of the perfect crystal. A free crystal's can differ much where the crystal is anisotropic or its atoms shift under pressure, and a small one even in sign. The strain energy is roughly what the even swelling would release, and hasn't been taken off.", "known_errors": "The main method was set against measurements of B, C, N or O in metals, few of which are the metals of chips: 17 activation energies were off by 11% on average (0.16 eV, at worst 0.59, and 8 too high), and their changes between hosts by 43%, with the right sign in 26 of the 27 large ones; 14 diffusivities were off by 1.3 decades on average (at worst 2.8, and 2 too high). That missed our marks for the diffusivities. Any other quantity here is unchecked. In tests, a still finer mesh moved barriers by up to 0.04 eV (3%) in eight cases, harder datasets at 600 eV by up to 0.01 eV (1%) in six, and a self-consistent density by as much in five. The fine mesh's own correction can be 0.2 eV (about 10%), so the path that the coarse one chose may not be quite the lowest. The cell's size wasn't tested. Relaxation volumes come from the coarse mesh, and were up to 12% off for five interstitials, and probably about 20% for copper's vacancy, though one doubtful test gave 50%. A hop that seemed to lie well under the highest had only one single point, which can miss its top.", "host": {"name": "Ag", "structure": "face-centred cubic", "space_group": "Fm-3m (225)", "r²SCAN lattice constants, Å": [4.106, 4.106, 4.106], "r²SCAN bulk modulus, under a uniform stretch with no relaxation, GPa": 104, "supercell": "108 sites, about 12 Å or more from their images"}, "traps": "In r²SCAN, a vacancy binds this guest by 0.41 eV. Such traps lower the effective diffusivity, but not the steady permeation by interstitials.", "values": {"migration barrier in all three dimensions, eV": {"static": {"r²SCAN": 0.51, "r²SCAN+rVV10": 0.54, "PBEsol": 0.49, "RPBE": 0.41}, "with zero-point energies": {"r²SCAN": 0.51, "r²SCAN+rVV10": 0.53, "PBEsol": 0.48, "RPBE": 0.4}}, "agreement": "r²SCAN, r²SCAN+rVV10, PBEsol and RPBE put the lowest static barrier from 0.41 to 0.54 eV, a spread of 25% of r²SCAN's value.", "diffusivity": {"log₁₀ D, with D in m²/s": {"100 °C": {"r²SCAN": -13.3, "r²SCAN+rVV10": -13.6, "PBEsol": -13.0, "RPBE": -11.9}, "400 °C": {"r²SCAN": -10.2, "r²SCAN+rVV10": -10.4, "PBEsol": -10.0, "RPBE": -9.4}, "800 °C": {"r²SCAN": -8.7, "r²SCAN+rVV10": -8.9, "PBEsol": -8.6, "RPBE": -8.2}}, "activation energy at 400 °C, eV": {"r²SCAN": 0.51, "r²SCAN+rVV10": 0.54, "PBEsol": 0.49, "RPBE": 0.41}, "log₁₀ D₀ at 400 °C, with D₀ in m²/s": {"r²SCAN": -6.3, "r²SCAN+rVV10": -6.3, "PBEsol": -6.3, "RPBE": -6.3}}, "log₁₀ of the permeability, in atoms m⁻¹ s⁻¹": {"under O₂": {"100 °C": {"r²SCAN": 10.0, "r²SCAN+rVV10": 10.6, "PBEsol": 7.6, "RPBE": 5.7}, "400 °C": {"r²SCAN": 13.6, "r²SCAN+rVV10": 14.0, "PBEsol": 12.3, "RPBE": 11.2}, "800 °C": {"r²SCAN": 15.4, "r²SCAN+rVV10": 15.6, "PBEsol": 14.5, "RPBE": 13.9}}, "under H₂O and H₂": {"100 °C": {"r²SCAN": -18.3, "r²SCAN+rVV10": -17.7, "PBEsol": -22.8, "RPBE": -21.1}, "400 °C": {"r²SCAN": -0.9, "r²SCAN+rVV10": -0.6, "PBEsol": -3.4, "RPBE": -2.4}, "800 °C": {"r²SCAN": 7.3, "r²SCAN+rVV10": 7.5, "PBEsol": 5.8, "RPBE": 6.3}}}}, "the lowest form, in r²SCAN": {"form": "The guest lies 2.05 Å from the nearest site, which is one of Ag.", "guest's nearest atoms' distances, Å": {"Ag": [2.25, 2.25, 2.25, 2.25, 2.25, 2.25]}, "guest's Bader charge, e": -1.03, "guest's Bader volume, Å³": 9.7, "quanta of the guest's vibrations, meV": [41, 41, 41], "relaxation volume, Å³": 10.2, "strain energy of the fixed cell, eV": 0.02, "atoms around the guest (x y z from it, Å)": "Ag 0.00 0.00 -2.25; Ag 0.00 0.00 2.25; Ag -2.25 0.00 0.00; Ag 2.25 0.00 0.00; Ag 0.00 -2.25 0.00; Ag 0.00 2.25 0.00; Ag -2.06 -2.06 -2.06; Ag -2.06 2.06 -2.06"}, "the highest saddle for travel in all three dimensions, in r²SCAN": {"on a hop in which": "the guest moves 1.77 Å", "form": "The guest lies 1.68 Å from the nearest site, which is one of Ag.", "guest's nearest atoms' distances, Å": {"Ag": [2.1, 2.1, 2.1, 2.34]}, "guest's Bader charge, e": -0.99, "guest's Bader volume, Å³": 10.5, "quanta of the guest's vibrations across the path, meV": [54, 54], "relaxation volume, Å³": 12.7, "strain energy of the fixed cell, eV": 0.03, "atoms around the guest (x y z from it, Å)": "Ag -0.87 0.87 1.71; Ag 1.71 0.87 -0.87; Ag -0.87 -1.71 -0.87; Ag 1.35 -1.35 1.35; Ag -0.67 0.67 -2.74; Ag -2.74 0.67 -0.67; Ag -0.67 2.74 -0.67; Ag 1.38 -1.38 -2.76; Ag -2.76 -1.38 1.38; Ag 1.38 2.76 1.38"}, "path": {"about": "These hops can be repeated without end, with any steps between forms that differ by under 0.35 Å, which are taken to have no barrier and aren't listed. Energies here are r²SCAN's with the quicker settings, which can be 0.1 eV or more off, over form A, which is the lowest. A form with no energy wasn't fully relaxed in DFT, and its shape may be a learned potential's.", "forms": {"A": {"energy, eV": 0.0, "form": "The guest lies 2.05 Å from the nearest site, which is one of Ag.", "guest's nearest atoms' distances, Å": {"Ag": [2.25, 2.25, 2.25, 2.25, 2.25, 2.25]}}, "B": {"energy, eV": null, "form": "The guest lies 1.77 Å from the nearest site, which is one of Ag.", "guest's nearest atoms' distances, Å": {"Ag": [2.1, 2.1, 2.11, 2.11]}}}, "hops": [{"from": "A", "to": "B", "in which": "the guest moves 1.77 Å", "top, eV": 0.49}, {"from": "B", "to": "A", "in which": "the guest moves 1.77 Å", "top, eV": 0.49}]}, "run_times": ["a perfect crystal, relaxed in r²SCAN in VASP, 3 runs (1 atoms): 24 to 101 s each on 32 vCPUs (AMD EPYC).", "a perfect crystal, relaxed in PBEsol in VASP, 2 runs (1 atoms): 40 to 52 s each on 32 vCPUs (AMD EPYC).", "a perfect crystal, relaxed in RPBE in VASP, 2 runs (1 atoms): 54 s each on 32 vCPUs (AMD EPYC).", "a perfect crystal, relaxed in r²SCAN+rVV10 in VASP, 2 runs (1 atoms): 99 to 155 s each on 32 vCPUs (AMD EPYC, Intel Xeon).", "a reference gas, relaxed in r²SCAN in VASP, with its vibrations, 3 runs (2 to 3 atoms): 197 to 478 s each on 16 vCPUs (AMD EPYC).", "a reference gas, relaxed in PBEsol in VASP, with its vibrations, 3 runs (2 to 3 atoms): 195 to 297 s each on 16 vCPUs (AMD EPYC, Intel Xeon).", "a reference gas, relaxed in RPBE in VASP, with its vibrations, 3 runs (2 to 3 atoms): 90 to 297 s each on 16 vCPUs (AMD EPYC, Intel Xeon).", "a reference gas, relaxed in r²SCAN+rVV10 in VASP, with its vibrations, 3 runs (2 to 3 atoms): 550 to 1,077 s each on 16 vCPUs (AMD EPYC).", "single points in r²SCAN and r²SCAN+rVV10 in VASP, with Bader charges by critic2, and r²SCAN's levels on the fine mesh, 3 runs (108 to 109 atoms): 1,490 to 2,447 s each on 32 vCPUs (AMD EPYC, Intel Xeon).", "a PBEsol single point in VASP, on the coarse mesh, 3 runs (108 to 109 atoms): 425 to 661 s each on 16 vCPUs (AMD EPYC, Intel Xeon).", "a RPBE single point in VASP, on the coarse mesh, 3 runs (108 to 109 atoms): 775 to 936 s each on 16 vCPUs (AMD EPYC).", "a search for forms and paths with the learned potential PET-MAD-S 1.6, which only proposes structures (109 atoms): 677 s on 8 vCPUs (AMD EPYC).", "a search for forms and paths with the learned potential PET-OMat-S 1.0, which only proposes structures (109 atoms): 357 s on 8 vCPUs (AMD EPYC).", "the choice of the next runs, with any further paths from the learned potential PET-MAD-S 1.6, 3 runs: 2 to 3 s each on 4 vCPUs (AMD EPYC, Intel Xeon).", "a r²SCAN single point in VASP, to screen a proposed structure, 3 runs (109 atoms): 751 to 1,508 s each on 16 vCPUs (AMD EPYC, Intel Xeon).", "a r²SCAN relaxation in VASP, with the guest's force constants (109 atoms): 5,038 s on 32 vCPUs (Intel Xeon).", "a r²SCAN search for a saddle in VASP, with the guest's force constants and a descent to its ends (109 atoms): 7,553 s on 32 vCPUs (AMD EPYC).", "PBEsol single points in VASP, with and without spin, 2 runs (109 atoms): 1,666 to 1,742 s each on 16 vCPUs (AMD EPYC)."]}